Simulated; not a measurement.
{"material": "Fm-3m Rh₂P(110) on Amm2 BaTiO₃(010)", "family": "metals on semiconductors and insulators", "design": {"substrate": "BaTiO3 Amm2", "film": "Rh2P", "fit": 1}, "method": "One abrupt interface between two stoichiometric slabs in vacuum, at 0 K, with the film strained to the substrate. Indices are on the axes of each space group's standard setting. Each crystal was relaxed beforehand in r²SCAN+rVV10 in VASP. The learned potential PET-MAD ranked its faces and endings, and with D3 chose the arrangement, and but for magnetic metals and some other magnets set the film's thinning and inner displacements and each slab's far face, which DFT holds as they are. r²SCAN+rVV10 in our DFT code (PAW, 480 eV, dipole correction) relaxed up to 6 Å on each side of the interface, and the same atoms of each slab alone, for up to three pairs of endings. The values are those of the pair with the highest work of separation less the cost of its two cuts, which is the potential's less what the bare slabs gain in DFT. Band edges are those of the unstrained bulk crystals in HSE06, plus any spin–orbit shift from r²SCAN in VASP, lined up by the atoms' potentials in each slab's middle, and followed to the interface along any field there.", "check_against_measurements": {"summary": "The barriers were compared with published measurements on 249 pairs, whatever face was measured and with a pair's two barriers related by its measured gap, and were 0.45 eV off for electrons and 0.53 for holes (root mean square), with the largest misses on wide gaps. Their differences between two substrates under one metal beat predicting none, though for electrons only narrowly without the gaps of over 5 eV, but those between two metals on one substrate didn't: they were 0.44 eV off against 0.38, though 70% of those measured at 0.2 eV or more had the right sign. The works were compared with those of 62 pairs, mostly from liquid drops on ceramics or glass and then raised by 28% (the median by which the solid metals' calculated surface energies exceed their liquids' measured surface tensions), and were 0.76 J/m² too high on average, most of all on nitrides, SiC and diamond, and their differences were worse than predicting none (1.04 against 0.54 J/m²). The dipole is unchecked. Where two metals' barriers were calculated to differ by 0.65 eV or more, the measured difference was typically a third of that, so a ranking of metals is the calculation's, and may not hold in real contacts. The 25 electron barriers that were calculated at 0.6 eV or less, with 1.5 eV or more for holes, were 0.5 eV too low on average. About a fifth of the library was added after this comparison: most of its magnets, ordered alloys and semimetals, every crystal of over 24 atoms, and those with Pr, Nd or a noble gas. Eleven electron barriers with those metals, seven of them Cr's, were then 0.77 eV off, or 0.43 without Cr on BN, which was 2.2 eV too low. Three more were stopped unfinished.", "properties": {"electron barrier": {"bar": "missed, with an error in a change of substrate of 0.63 eV, against a bar of 0.40 and 1.31 for predicting no change", "least_change_taken_as_resolved": "0.65 eV"}, "hole barrier": {"bar": "missed, with an error in a change of substrate of 0.80 eV, against a bar of 0.40 and 1.71 for predicting no change", "least_change_taken_as_resolved": "0.8 eV"}}, "failed": {"a barrier's change between two metals on one substrate": "an error of 0.44 eV, against a bar of 0.40 and 0.38 for predicting no change", "work of separation": "an error in a change of 1.04 J/m², against a bar of 0.45 and 0.54 for predicting no change"}}, "known_limit": "Against measurements of liquid metals on crystals with a gap, this method's works of separation did worse than predicting no change. They are those of ideal, clean faces, and can be many times the measured ones, above all on diamond, SiC and nitrides.", "warnings": ["Nothing tests how far the two crystals would react in time, or whether this interface could be grown. Other faces, endings or oxygen contents can give very different values."], "caution": "Some of these results are doubtful; see the notes after them.", "substrate": {"formula": "BaTiO3", "space_group": "Amm2", "lattice_lengths_A": [3.972, 5.668, 5.683], "face": "(010)", "cells_in_the_ending": 1, "outer_planes_before_relaxing": "O, BaTiO at 1.4 Å, O₂ at 2.8 Å (the cut goes through a plane of O₂, and leaves it partly filled, with O)", "on_the_relaxed_bare_face": "each element's outermost atom lies at a depth of 0.0 Å for O, 1.1 Å for Ba and 1.2 Å for Ti", "hse06_gap_eV": 3.52, "r2scan_rvv10_gap_without_spin_orbit_coupling_eV": 2.44, "spin_orbit_coupling_included": true, "bare_ionisation_energy_eV": 6.99, "bare_electron_affinity_eV": 3.47}, "film": {"formula": "Rh2P", "space_group": "Fm-3m", "lattice_lengths_A": [5.498, 5.498, 5.498], "face": "(110)", "cells_in_the_ending": 1, "outer_planes_before_relaxing": "Rh₂P, Rh₂P at 1.9 Å", "on_the_relaxed_bare_face": "each element's outermost atom lies at a depth of 0.0 Å for Rh and 0.0 Å for P", "note": "The lattice lengths are the unstrained crystal's, and the bare levels the strained film's.", "bare_work_function_eV": 4.88}, "fit": "1 cell of Rh₂P(110) on 1 of BaTiO₃(010), with [1-10] along [100], in 22.6 Å² and 53 atoms; the film is strained by +3.4% and +2.2% in the plane and −2.3% along its normal", "values": {"electron_barrier_eV": 0.53, "hole_barrier_eV": 2.98, "work_of_separation_J_per_m2": 1.21, "shortest_distance_across_A": 2.04, "interface_dipole_eV": 0.87}, "standard_errors": {}, "definitions": {"electron_barrier_eV": "The substrate's conduction edge less the Fermi level.", "hole_barrier_eV": "The Fermi level less the substrate's valence edge.", "work_of_separation_J_per_m2": "The energy to part the interface into two relaxed slabs, with the film still strained.", "shortest_distance_across_A": "The shortest distance between an atom of the substrate and one of the film.", "interface_dipole_eV": "How far joining raises the film's levels against the substrate's, from where a common vacuum level puts them."}, "search": ["the learned potential PET-MAD, with D3's dispersion, relaxed 32 placings, and has a work of separation of 1.35 J/m² for this one", "BaTiO₃ ends, before relaxing and in one cell of its face, in O, BaTiO at 1.4 Å, O₂ at 2.8 Å (the cut goes through a plane of O₂, and leaves it partly filled, with O)", "Rh₂P ends, before relaxing and in one cell of its face, in Rh₂P, Rh₂P at 1.9 Å"], "other_endings": [], "bonding": "shortest distance across 2.04 Å (Rh–O, the film's atom first); contacts within 1.17 times their covalent radii and 0.7 Å of both atoms' shortest: Rh–O 4.4 per nm² at 2.04 Å, Rh–Ba 8.9 per nm² at 3.74–3.75 Å", "structure": {"cell_A": [[3.972, 0.0, 0.0], [0.0, 5.683, 0.0], [0.0, 0.0, 44.8]], "symbols": "O Ba Ti O O O Ba Ti O O O Ba Ti O O O Ba Ti O O O Ba Ti O O O Ba Ti O O O Ba Ti O O Rh Rh P Rh Rh P Rh Rh P Rh Rh P Rh Rh P Rh Rh P", "substrate_atoms": 35, "positions_from_the_learned_potential_A": [[1.98, 1.42, 7.02], [0.0, 0.01, 8.08], [2.0, 2.63, 8.26], [3.97, 3.01, 8.17], [1.99, 1.51, 9.68], [1.98, 4.43, 9.56], [0.0, 2.85, 11.06], [1.99, 5.6, 11.01], [3.97, 0.06, 11.01], [1.99, 4.35, 12.42], [1.99, 1.51, 12.47], [0.0, 0.01, 13.86], [1.99, 2.78, 13.86], [0.0, 2.92, 13.86], [1.99, 1.51, 15.26], [1.99, 4.35, 15.3], [0.0, 2.85, 16.7], [1.99, 5.62, 16.7], [0.0, 0.08, 16.7], [1.99, 4.35, 18.09], [1.99, 1.51, 18.14], [0.0, 0.01, 19.53], [1.99, 2.78, 19.53], [0.0, 2.92, 19.53], [1.99, 1.52, 20.91], [2.0, 4.35, 21.03], [3.96, 2.88, 22.31], [1.91, 5.63, 22.41], [0.05, 0.09, 22.4], [2.01, 4.47, 23.9], [2.0, 1.57, 23.7], [0.0, 0.03, 25.56], [1.96, 2.76, 25.03], [0.03, 3.02, 25.12], [2.01, 1.54, 26.37], [0.0, 4.84, 37.78], [0.01, 1.93, 37.78], [1.99, 0.54, 37.75], [1.99, 1.98, 35.92], [1.99, 4.79, 35.92], [0.0, 3.38, 35.99], [0.0, 4.8, 34.06], [0.0, 1.96, 34.06], [1.99, 0.54, 34.05], [1.99, 1.95, 32.16], [1.99, 4.79, 32.17], [0.0, 3.38, 32.19], [0.0, 4.84, 30.31], [0.0, 1.96, 30.3], [1.99, 0.52, 30.23], [1.99, 1.88, 28.35], [1.99, 4.63, 28.46], [0.01, 3.37, 28.5]], "relaxed_positions_A": [[1.98, 1.42, 7.02], [0.0, 0.01, 8.08], [2.0, 2.63, 8.26], [3.97, 3.01, 8.17], [1.99, 1.51, 9.68], [1.98, 4.43, 9.56], [0.0, 2.85, 11.06], [1.99, 5.6, 11.01], [3.97, 0.06, 11.01], [1.99, 4.35, 12.42], [1.99, 1.51, 12.47], [0.0, 0.01, 13.86], [1.99, 2.78, 13.86], [0.0, 2.92, 13.86], [1.99, 1.51, 15.26], [1.99, 4.35, 15.3], [0.0, 2.85, 16.7], [1.99, 5.62, 16.7], [0.0, 0.08, 16.7], [1.99, 4.35, 18.09], [1.99, 1.51, 18.14], [0.0, 0.01, 19.53], [1.99, 2.78, 19.53], [0.0, 2.92, 19.53], [1.99, 1.52, 20.91], [2.0, 4.35, 21.01], [3.96, 2.87, 22.32], [1.91, 5.62, 22.41], [0.04, 0.07, 22.39], [2.01, 4.45, 23.88], [2.0, 1.55, 23.69], [-0.0, 0.01, 25.47], [1.96, 2.72, 25.05], [0.03, 2.98, 25.12], [2.0, 1.46, 26.34], [0.0, 4.88, 37.79], [0.0, 1.97, 37.79], [1.99, 0.58, 37.76], [1.99, 2.02, 35.93], [1.99, 4.83, 35.93], [0.0, 3.42, 36.0], [0.0, 4.84, 34.07], [0.0, 2.0, 34.07], [1.99, 0.58, 34.06], [1.99, 1.99, 32.17], [1.99, 4.84, 32.17], [0.0, 3.43, 32.18], [0.0, 4.92, 30.31], [0.0, 2.05, 30.29], [1.99, 0.58, 30.24], [1.99, 1.89, 28.34], [1.99, 4.65, 28.46], [0.0, 3.42, 28.48]], "largest_force_eV_per_A": 0.01}, "notes_on_the_results": {"warnings": ["BaTiO₃'s bare levels, and so the dipole, are those of its partly filled plane, and may be far from a real surface's. So may the line-up, where the crystals hardly bond."]}, "run_times": ["structure search with the learned potential PET-MAD and D3 (53 atoms): 215 s on 16 vCPUs (AMD EPYC).", "r²SCAN+rVV10 potentials and edges of a bulk crystal in our DFT code (5 atoms): 17 s on 16 vCPUs (Intel Xeon).", "HSE06 band edges of a bulk crystal in our DFT code (5 atoms): 19 s on 16 vCPUs (Intel Xeon).", "r²SCAN+rVV10 relaxation of a slab in our DFT code, 3 runs (18 to 53 atoms): 40 to 259 s each on 16 vCPUs (AMD EPYC).", "r²SCAN+rVV10 single point of a slab in our DFT code, 3 runs (18 to 53 atoms): 13 to 164 s each on 16 vCPUs (AMD EPYC)."]}